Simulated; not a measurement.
{"property": "how strain changes a point defect's energies", "host": "wurtzite ZnO", "formula": "ZnO", "defect": "Na on a site of Zn", "symbol": "Na_Zn", "method": "Plane-wave PAW DFT, in a supercell of 140 sites with one k-point away from Γ, Gaussian smearing of 0.01 eV and no symmetry, at 0 K and without vibrations, dispersion or spin–orbit coupling. Each charge starts from its own lowest site, structure and spin, which a search of many sites, rebonded shapes and random moves had found in r²SCAN and HSE06, without strain and with an older build. HSE06 relaxed the atoms to 0.005 eV/Å without strain, and to 0.01 at each strain of the series. DD-r²SCAN and r²SCAN each moved the atoms again, without strain. Each method has its own lattice and elastic constants, and its cutoff's middle is 510 eV in HSE06, 570 eV in DD-r²SCAN and 570 eV in r²SCAN. DD-r²SCAN is a dielectric-dependent global hybrid on r²SCAN, whose 23.1% of exact exchange is the inverse of r²SCAN's optical permittivity. Each relaxed cell was searched for lower electronic states. A strained one starts from the unstrained structure and magnetic order, so another form may come lower under strain. Dipoles come from the stress less the perfect supercell's, averaged over the defect's own symmetry. Charged formation energies have Kumagai and Oba's correction, with r²SCAN's static permittivity and its slope in the strain. Their dipoles take the band edge's own slope, in place of the program's estimated offset.", "known_error": "Against measurements, and as a share of their mean size, HSE06 missed the volumes of 12 dopants in Si, Ge, GaAs and diamond by 20% on average, the pressure shifts of 16 levels in Si, Ge, GaAs and InP by 19%, and the traceless dipoles of 6 defects in Si and diamond by 26%, with every clear sign right. Most of those levels' shifts are largely the band's own. No other host was checked, and so no oxide or nitride.", "definitions": "Strain and stress are positive in tension. The conventional cell's a lies along x and its b in the plane of x and y, and tensors are listed as xx, yy, zz, yz, xz and xy. The elastic dipole is minus the formation energy's slope in the strain, with the atoms' chemical potentials fixed. The relaxation volume is that energy's slope in the pressure, where 1 Å³ is 6.24 meV/GPa. It's the crystal's change of volume at a fixed number of sites. An atom's listed neighbours are only its nearest, and may leave out bonds that are over about a tenth longer. A charged defect's values depend on where its electrons go, and have the Fermi level tied to the valence band's top unless they name the conduction band. Where a strain splits either edge, dipoles and slopes take its mean, while the series takes the highest valence state and the lowest conduction one. Under biaxial strain the crystal is a film on the named plane with a free face, and under uniaxial stress a bar along the named direction with free sides, both by linear elasticity. The values hold only for the printed form and its copies under the host's symmetry. Any form on an unlike site or along an unlike bond (basal instead of along c, or the reverse) wasn't strained, though it can lie close in energy and have slopes of the other sign.", "notes": [], "host_crystal": {"space_group": "P6_3mc", "a_b_c_Å": {"HSE06": [3.249, 3.249, 5.221], "DD-r²SCAN": [3.226, 3.226, 5.176], "r²SCAN": [3.236, 3.236, 5.211]}, "volume_per_atom_Å3": {"HSE06": 11.94, "DD-r²SCAN": 11.66, "r²SCAN": 11.81}, "bulk_modulus_GPa": {"HSE06": 145, "DD-r²SCAN": 158, "r²SCAN": 150}, "elastic_constants_in_HSE06_GPa": {"C11": 213, "C12": 121, "C13": 105, "C33": 219, "C44": 43, "C66": 46}, "band_gap_eV": {"HSE06": 2.52, "DD-r²SCAN": 3.41, "r²SCAN": 1.26}, "gap_under_pressure_meV_per_GPa": {"HSE06": 16.1, "DD-r²SCAN": 15.4, "r²SCAN": 10.3}, "dipole_to_add_per_unit_charge_for_the_conduction_band_in_HSE06_eV": [1.6, 1.6, 3.6, 0.0, 0.0, 0.0]}, "states": [{"charge": -1, "net_spin_μB": 0, "structure_in_HSE06": {"point_group_within_0.1_Å": "3m", "in_words": "One Na has 4 O at 2.19 to 2.21 Å, and lies on a site of Zn, which in the perfect crystal has 4 neighbours at a mean 1.98 Å.", "nearest_atoms_Å": ["Na 0.00 0.00 0.00", "O 0.00 -2.08 -0.69", "O 1.80 1.04 -0.68", "O -1.80 1.04 -0.68", "O 0.00 0.00 2.21"]}, "Bader_charges_and_volumes_in_HSE06": "Na +0.85 e and 7.9 Å³; the perfect host's O -1.31 e and 13.4 Å³; the perfect host's Zn +1.31 e and 10.4 Å³", "elastic_dipole_eV": {"HSE06": [4.4, 4.4, 4.4, 0.0, 0.0, 0.0], "DD-r²SCAN": [4.5, 4.5, 4.3, 0.0, 0.0, 0.0], "r²SCAN": [3.9, 3.9, 3.7, 0.0, 0.0, 0.0]}, "relaxation_volume_Å3": {"HSE06": 4.9, "DD-r²SCAN": 4.5, "r²SCAN": 4.1}, "relaxation_volume_with_the_Fermi_level_at_the_conduction_band_Å3": {"HSE06": 2.3, "DD-r²SCAN": 2.0, "r²SCAN": 2.4}, "slopes_of_the_formation_energy": {"meV_per_%_of_biaxial_strain": {"(0 0 1)": {"HSE06": -45, "DD-r²SCAN": -45, "r²SCAN": -40}}, "meV_per_%_of_strain_under_uniaxial_stress": {"[1 0 0]": {"HSE06": -13, "DD-r²SCAN": -12, "r²SCAN": -11}}}}], "agreement_of_the_methods": "Each of the defect's volumes and slopes has 3 methods. Of the 4 that aren't close to zero, they agree on every sign, and their range is a median 16% of the largest size.", "series_in_HSE06": {"hydrostatic_pressure": {"volume_change_%": [-1.5, 0.0, 1.5], "pressure_GPa": [2.25, 0.0, -2.1], "band_gap_eV": [2.559, 2.524, 2.489], "charge_-1": {"change_in_formation_energy_meV": [64, 0, -67], "mean_distance_from_Na_to_its_4_nearest_O_Å": [2.177, 2.194, 2.212]}}, "biaxial_strain_on_(0 0 1)": {"strain_%": [-2.0, -1.0, 0.0, 1.0, 2.0], "stress_GPa": [-4.88, -2.39, 0.0, 2.27, 4.43], "volume_change_per_unit_strain": 1.04, "band_gap_eV": [2.508, 2.519, 2.524, 2.523, 2.516], "rise_of_the_valence_top_beyond_its_mean_slope_meV": [2, 1, 0, 1, 3], "charge_-1": {"change_in_formation_energy_meV": [75, 42, 0, -50, -107], "mean_distance_from_Na_to_its_4_nearest_O_Å": [2.17, 2.181, 2.194, 2.208, 2.223]}}, "uniaxial_stress_along_[1 0 0]": {"strain_%": [-1.0, 0.0, 1.0], "stress_GPa": [-1.33, 0.0, 1.3], "volume_change_per_unit_strain": 0.29, "band_gap_eV": [2.506, 2.524, 2.507], "rise_of_the_valence_top_beyond_its_mean_slope_meV": [17, 0, 16], "charge_-1": {"change_in_formation_energy_meV": [-6, 0, -30], "mean_distance_from_Na_to_its_4_nearest_O_Å": [2.191, 2.194, 2.198]}}}, "run_times": ["HSE06 relaxation and search for lower states of the perfect supercell, in the DFT code (140 atoms): 24 s on one H200.", "HSE06 relaxation and search for lower states, in the DFT code (140 atoms): 37 s on one H200.", "HSE06 relaxations and searches for lower states under strain of the perfect supercell, in the DFT code (140 atoms): 40 s on one H100.", "HSE06 relaxations and searches for lower states under strain of the perfect supercell, in the DFT code, 2 runs (140 atoms): 40 to 72 s each on one H200.", "HSE06 relaxations and searches for lower states under strain, in the DFT code (140 atoms): 137 s on one H200.", "DD-r²SCAN relaxation and search for lower states of the perfect supercell, in the DFT code (140 atoms): 31 s on one H200.", "DD-r²SCAN relaxation and search for lower states, in the DFT code (140 atoms): 43 s on one H200.", "r²SCAN relaxation and search for lower states of the perfect supercell, in the DFT code (140 atoms): 112 s on 8 vCPUs (AMD EPYC).", "r²SCAN relaxation and search for lower states, in the DFT code (140 atoms): 140 s on 8 vCPUs (AMD EPYC)."]}